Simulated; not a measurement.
{"material": "amorphous As₃₁Si₁₄Ge₈Se₄₇", "family": "chalcogenide glasses", "design": {"Ge": 8, "As": 31, "Sb": 0, "Si": 14, "Ga": 0, "chalcogens": {"Se": 100}}, "nominal_atomic_percent": {"As": 31, "Si": 14, "Ge": 8, "Se": 47.0}, "method": "One small cell of this glass, which a learned potential quenched from the melt. r²SCAN-D3 in the DFT code relaxed the atoms without spin, in a cell whose volume the potential had set, and HSE06 was run on the result. A gap lies between a cell's highest filled and lowest empty levels at Γ. The gap without tail states leaves about four orbitals per hundred atoms out of each band. The formation energy is from the elements' crystals, with no correction. The quench is many orders of magnitude faster than any real melt's, and the glass has no hydrogen or pores, so a deposited film may be denser or lighter. This composition may crystallise or unmix when it is really melted. In tests r²SCAN-D3 lowered the potential's resting cells by 20 to 75 meV/atom, so the potential's structures are approximate.", "check_against_measurements": "None of these values has been checked against measurements.", "atoms_in_the_cell": {"As": 24, "Ge": 6, "Se": 37, "Si": 11}, "shows_crystalline_order": false, "formation_energy_ev_per_atom": -0.145, "r2scan_gap_ev": 0.856, "r2scan_gap_without_tail_states_ev": 1.723, "hse06_gap_ev": 1.333, "hse06_gap_without_tail_states_ev": 2.216, "relaxation": {"converged": true, "steps": 29, "energy_change_ev": -2.143, "largest_force_left_ev_per_angstrom": 0.038}, "structure_from_the_learned_potential": {"cubic_cell_side_angstrom": 13.333, "positions_angstrom": {"As": [[10.242, 4.054, 0.487], [6.15, 8.703, 11.032], [9.699, 4.22, 4.923], [6.934, 5.594, 0.082], [8.185, 3.668, 12.421], [8.41, 9.41, 10.194], [6.755, 2.32, 0.617], [11.073, 3.016, 6.662], [8.357, 13.284, 8.899], [10.859, 0.633, 5.955], [8.667, 0.703, 4.813], [8.453, 11.906, 12.72], [9.733, 2.361, 3.277], [2.875, 8.138, 9.067], [6.008, 9.234, 6.195], [4.534, 2.463, 12.733], [4.627, 5.977, 12.5], [4.929, 12.143, 13.05], [6.035, 4.285, 1.961], [11.967, 1.38, 3.864], [6.731, 11.015, 0.943], [3.809, 4.339, 0.859], [5.024, 10.966, 10.803], [10.346, 0.158, 10.488]], "Ge": [[6.81, 5.881, 6.436], [0.754, 0.148, 9.668], [0.078, 7.393, 10.583], [7.378, 11.65, 10.487], [1.233, 1.085, 6.653], [4.38, 0.439, 8.303]], "Se": [[2.532, 8.416, 6.657], [5.17, 0.437, 3.06], [2.574, 5.123, 4.82], [1.183, 7.357, 12.818], [7.976, 7.528, 1.031], [4.36, 8.053, 0.774], [2.435, 12.086, 4.487], [11.792, 0.568, 0.189], [9.191, 12.22, 3.294], [6.86, 1.461, 9.84], [0.494, 3.175, 12.31], [4.865, 5.557, 7.761], [7.49, 3.721, 5.719], [9.165, 8.64, 4.076], [0.18, 5.033, 2.055], [12.413, 10.752, 4.396], [3.644, 1.93, 6.248], [12.004, 12.417, 9.116], [8.617, 7.031, 7.474], [5.624, 12.36, 6.642], [2.196, 12.332, 8.102], [10.763, 2.532, 10.329], [9.652, 9.872, 12.217], [9.543, 10.716, 6.876], [1.741, 1.368, 1.907], [11.079, 5.875, 12.463], [1.708, 12.959, 11.797], [0.95, 2.32, 8.783], [1.702, 8.424, 2.937], [5.035, 3.891, 10.919], [1.07, 9.527, 9.79], [12.544, 7.012, 4.973], [5.673, 7.301, 4.7], [11.556, 8.422, 1.566], [3.149, 11.157, 1.03], [1.775, 6.046, 9.393], [12.97, 3.216, 5.128]], "Si": [[12.693, 6.646, 0.594], [12.815, 8.699, 3.462], [3.805, 6.633, 6.03], [0.679, 1.085, 13.217], [3.11, 12.928, 2.466], [8.309, 8.912, 6.179], [6.361, 8.841, 0.064], [10.122, 10.629, 4.657], [1.011, 6.391, 3.718], [11.614, 2.617, 12.477], [4.263, 0.004, 5.122]]}}, "structure_relaxed_by_dft": {"cubic_cell_side_angstrom": 13.333, "positions_angstrom": {"As": [[10.476, 4.189, 0.588], [6.6, 8.752, 10.869], [9.474, 4.228, 4.482], [7.011, 5.728, 0.175], [8.391, 3.982, 12.535], [8.961, 9.444, 10.317], [6.939, 2.544, 0.685], [10.813, 3.344, 6.374], [8.316, 0.231, 9.082], [10.565, 0.876, 6.033], [8.483, 0.64, 4.699], [8.667, 11.984, 12.837], [9.526, 2.216, 3.05], [3.523, 7.808, 9.199], [5.322, 9.502, 6.057], [4.814, 2.439, 12.562], [4.858, 6.19, 12.01], [5.159, 12.104, 12.781], [5.824, 4.484, 1.892], [11.703, 1.218, 3.856], [6.824, 11.015, 0.848], [3.884, 4.529, 0.259], [5.392, 10.912, 10.555], [10.388, 0.279, 10.505]], "Ge": [[6.59, 5.789, 6.383], [0.676, 0.091, 9.482], [0.59, 7.643, 10.762], [7.742, 11.592, 10.498], [0.925, 0.844, 6.428], [3.942, 0.449, 8.161]], "Se": [[2.108, 7.628, 7.203], [5.197, 0.365, 2.977], [2.515, 4.91, 4.573], [0.731, 8.412, 13.089], [8.168, 7.632, 0.913], [4.438, 7.992, 0.261], [2.403, 11.957, 4.156], [11.932, 0.624, 0.104], [9.435, 12.182, 3.376], [7.187, 1.197, 10.975], [0.577, 3.276, 12.253], [4.707, 5.009, 7.62], [7.324, 3.726, 5.483], [8.832, 8.622, 4.268], [0.237, 5.287, 1.902], [12.145, 10.465, 5.204], [3.325, 1.76, 5.994], [11.903, 12.415, 9.052], [8.122, 7.152, 7.51], [5.446, 12.4, 6.593], [1.985, 12.142, 7.949], [10.821, 2.636, 10.346], [10.138, 10.154, 12.3], [8.852, 10.855, 6.964], [2.076, 1.411, 1.558], [11.262, 6.076, 12.572], [1.75, 12.982, 11.576], [0.838, 2.224, 8.551], [1.513, 8.48, 3.506], [5.774, 3.029, 10.405], [2.208, 9.476, 10.25], [12.43, 6.65, 5.237], [5.281, 7.271, 4.89], [11.358, 8.516, 2.12], [3.315, 11.118, 0.716], [2.601, 5.964, 10.557], [12.748, 3.141, 4.949]], "Si": [[12.62, 7.077, 0.801], [12.607, 8.587, 4.016], [3.513, 6.26, 6.126], [0.798, 1.135, 13.007], [3.208, 12.833, 2.195], [7.579, 9.065, 6.192], [6.538, 8.887, 13.221], [9.852, 10.527, 4.937], [0.873, 6.307, 3.833], [11.699, 2.707, 12.47], [4.149, 13.219, 4.959]]}}, "run_times": ["a learned potential's quench at 0.5 K/ps in LAMMPS, 4 melts to a run, 4 runs (400 atoms): 4,941 to 7,589 s each on 4 vCPUs (AMD EPYC, Intel Xeon).", "a learned potential's quench of 6 small cells in LAMMPS (78 atoms): 225 s on 4 vCPUs (AMD EPYC).", "r²SCAN-D3 relaxation, 6 runs (77 to 81 atoms): 93 to 1,005 s each on 16 vCPUs (Intel Xeon).", "r²SCAN-D3 single point, 6 runs (77 to 81 atoms): 15 to 28 s each on 16 vCPUs (Intel Xeon).", "HSE06 single point, 6 runs (77 to 81 atoms): 39 to 87 s each on 16 vCPUs (Intel Xeon)."]}